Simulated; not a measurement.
{"material": "amorphous Si₆₂Y₃₈ oxynitride with 5% N", "family": "silicate, aluminate and oxynitride glasses", "design": {"Al": 0, "Mg": 0, "Sr": 0, "La": 0, "Y": 38, "Sc": 0, "Ta": 0, "Ti": 0, "nitrogen": 5}, "nominal_atomic_percent": {"Si": 22.42, "Y": 13.74, "O": 60.65, "N": 3.19}, "method": "One small cell of this glass, which a learned potential quenched from the melt. r²SCAN in the DFT code relaxed the atoms without spin, in a cell whose volume the potential had set, and HSE06 was run on the result. A gap lies between a cell's highest filled and lowest empty levels at Γ, so tail and defect states count. The formation energy is from the elements' crystals and O₂ and N₂ molecules, with no correction. The quench is many orders of magnitude faster than any real melt's, and the glass has no hydrogen or pores, so a deposited film may be denser or lighter. This composition may crystallise, unmix or lose nitrogen when it is really melted.", "check_against_measurements": "None of these values has been checked against measurements.", "atoms_in_the_cell": {"N": 2, "O": 49, "Si": 17, "Y": 12}, "shows_crystalline_order": false, "formation_energy_ev_per_atom": -3.202, "r2scan_gap_ev": 4.683, "hse06_gap_ev": 5.686, "relaxation": {"converged": true, "steps": 10, "energy_change_ev": -0.095, "largest_force_left_ev_per_angstrom": 0.029}, "structure_from_the_learned_potential": {"cubic_cell_side_angstrom": 10.316, "positions_angstrom": {"N": [[8.725, 0.745, 8.662], [2.422, 4.589, 3.407]], "O": [[2.74, 5.649, 5.832], [3.973, 5.081, 1.123], [3.399, 2.608, 2.066], [7.761, 4.279, 6.342], [2.286, 8.765, 8.374], [8.075, 8.026, 7.526], [4.044, 6.898, 3.976], [10.045, 1.599, 5.695], [9.154, 5.469, 0.899], [6.219, 9.597, 5.988], [0.509, 5.294, 7.397], [7.228, 7.153, 9.99], [1.943, 0.708, 6.856], [1.068, 7.506, 10.316], [9.841, 8.968, 1.723], [7.479, 0.695, 0.825], [8.639, 5.387, 8.692], [6.625, 1.964, 2.786], [4.7, 4.304, 4.635], [5.01, 10.173, 1.841], [6.823, 6.653, 5.065], [0.323, 9.004, 6.555], [2.559, 5.979, 8.906], [0.725, 0.977, 0.065], [1.087, 7.005, 2.57], [9.209, 2.96, 10.031], [7.334, 9.596, 2.882], [5.017, 1.508, 4.861], [0.125, 5.308, 5.014], [2.295, 9.134, 1.669], [9.457, 10.138, 4.068], [5.603, 7.113, 7.953], [1.445, 1.252, 3.662], [3.598, 1.872, 9.629], [7.118, 1.665, 6.356], [6.519, 9.448, 9.114], [6.3, 6.989, 2.36], [6.279, 1.735, 9.272], [1.719, 3.274, 6.04], [1.411, 4.17, 1.054], [3.088, 8.844, 5.928], [7.763, 4.887, 3.264], [4.697, 1.073, 7.377], [3.885, 7.664, 10.227], [9.427, 2.505, 3.207], [8.681, 7.465, 3.539], [6.831, 4.532, 10.305], [5.129, 3.655, 8.201], [0.418, 2.476, 8.149]], "Si": [[7.314, 0.473, 9.536], [6.854, 7.942, 8.592], [7.955, 5.712, 10.146], [7.276, 6.478, 3.506], [5.716, 0.813, 6.136], [0.981, 8.197, 1.531], [6.475, 0.461, 2.148], [2.871, 4.151, 1.819], [9.985, 1.635, 9.411], [10.207, 1.334, 4.015], [2.481, 7.536, 9.408], [1.302, 4.93, 6.067], [3.522, 5.419, 4.367], [1.883, 9.331, 6.859], [8.839, 9.013, 3.004], [4.779, 2.111, 8.621], [0.97, 1.963, 6.721]], "Y": [[4.409, 7.963, 2.012], [8.793, 6.123, 6.456], [4.718, 5.504, 9.467], [0.169, 5.167, 2.862], [7.579, 3.307, 8.189], [6.661, 3.341, 4.718], [3.182, 2.453, 4.259], [4.946, 7.791, 5.882], [0.519, 5.004, 9.544], [8.684, 9.996, 6.549], [7.999, 3.189, 1.571], [2.675, 0.883, 0.957]]}}, "structure_relaxed_by_dft": {"cubic_cell_side_angstrom": 10.316, "positions_angstrom": {"N": [[8.71, 0.748, 8.658], [2.408, 4.585, 3.408]], "O": [[2.734, 5.645, 5.83], [3.974, 5.057, 1.124], [3.335, 2.588, 2.044], [7.788, 4.246, 6.316], [2.303, 8.816, 8.439], [8.075, 7.995, 7.516], [4.069, 6.876, 4.001], [10.016, 1.575, 5.738], [9.181, 5.504, 0.878], [6.214, 9.58, 5.978], [0.518, 5.294, 7.385], [7.257, 7.144, 9.983], [1.95, 0.744, 6.903], [1.09, 7.494, 0.022], [9.852, 9.007, 1.73], [7.492, 0.667, 0.817], [8.644, 5.362, 8.675], [6.579, 1.968, 2.738], [4.683, 4.282, 4.656], [5.003, 10.177, 1.816], [6.845, 6.634, 5.069], [0.346, 9.036, 6.62], [2.578, 6.015, 8.895], [0.741, 0.983, 0.024], [1.125, 7.075, 2.601], [9.187, 2.941, 10.068], [7.331, 9.605, 2.88], [5.037, 1.492, 4.84], [0.116, 5.295, 4.998], [2.299, 9.176, 1.626], [9.442, 10.093, 4.116], [5.608, 7.098, 7.968], [1.408, 1.236, 3.722], [3.574, 2.012, 9.549], [7.116, 1.646, 6.351], [6.516, 9.434, 9.092], [6.279, 7.006, 2.378], [6.264, 1.715, 9.278], [1.705, 3.265, 6.03], [1.404, 4.229, 1.039], [3.104, 8.867, 5.987], [7.757, 4.894, 3.252], [4.706, 1.068, 7.361], [3.908, 7.65, 10.25], [9.363, 2.429, 3.23], [8.684, 7.454, 3.504], [6.846, 4.54, 0.015], [5.223, 3.658, 8.154], [0.358, 2.501, 8.144]], "Si": [[7.298, 0.459, 9.533], [6.865, 7.923, 8.592], [7.971, 5.698, 10.131], [7.268, 6.481, 3.503], [5.721, 0.797, 6.119], [0.99, 8.236, 1.532], [6.469, 0.457, 2.127], [2.849, 4.147, 1.815], [9.965, 1.641, 9.418], [10.172, 1.302, 4.058], [2.504, 7.557, 9.433], [1.296, 4.924, 6.048], [3.516, 5.405, 4.373], [1.903, 9.369, 6.915], [8.837, 9.014, 2.999], [4.8, 2.136, 8.577], [0.952, 1.978, 6.734]], "Y": [[4.364, 7.956, 2.035], [8.794, 6.084, 6.448], [4.713, 5.476, 9.483], [0.184, 5.25, 2.84], [7.614, 3.256, 8.167], [6.646, 3.329, 4.722], [3.163, 2.413, 4.24], [4.948, 7.773, 5.906], [0.54, 5.062, 9.542], [8.695, 9.964, 6.569], [7.993, 3.187, 1.598], [2.719, 0.886, 0.843]]}}, "run_times": ["a learned potential's quench at 7 K/ps in LAMMPS, 4 melts to a run, 4 runs (401 atoms): 4,092 to 4,122 s each on 4 vCPUs (AMD EPYC).", "a learned potential's quench of 6 small cells in LAMMPS (80 atoms): 240 s on 4 vCPUs (AMD EPYC).", "r²SCAN relaxation, 6 runs (78 to 80 atoms): 22 to 89 s each on 16 vCPUs (AMD EPYC, Intel Xeon).", "r²SCAN single point, 6 runs (78 to 80 atoms): 8 to 14 s each on 16 vCPUs (AMD EPYC).", "HSE06 single point, 6 runs (78 to 80 atoms): 36 to 110 s each on 16 vCPUs (AMD EPYC, Intel Xeon)."]}